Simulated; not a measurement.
{"title": "Zn dissolved in NbO-type WN", "series": ["Guests in NbO-type WN, between the sites", "Guests in NbO-type WN, on the N site", "Guests in NbO-type WN, on the W site", "Zn in conducting nitrides, between the sites", "Zn in conducting nitrides, on a metal's site", "Zn in conducting nitrides, on a non-metal's site"], "method": "Plane-wave PAW DFT in our DFT code, in a neutral periodic cell of the ideal crystal, of fixed size, at 0 K, with no zero-point energy or spin–orbit coupling. The learned potentials PET-MAD-S 1.6 and PET-OMat-S 1.0 proposed starting structures, and give none of the values. r²SCAN relaxed them with quicker settings: a 2×2×2 k-mesh, a smearing of 0.2 eV, coarser grids, larger cores for a host's late metals, and plane waves that fade out around 390 eV. r²SCAN's energies are single points at those structures, on a 6×6×6 mesh (interpolated from a coarser one) with that cutoff at 510 eV and a search for lower electronic and magnetic states, and are extrapolated from a smearing of 0.1 eV to none. PBEsol, RPBE and optB86b-vdW gave single points on the coarse mesh, with spin only where r²SCAN has moments and with those structures stretched to each one's own lattice, and take r²SCAN's correction for the mesh.", "definitions": "A solution energy is that of putting one guest atom in the crystal, and is positive where that costs energy. The guest comes from hexagonal close-packed Zn. A removed host atom goes to a reservoir at either of two limits. Each is where the host meets that pure element (body-centred cubic W; N₂ gas) or, if that comes first, where the other element's vacancies cost nothing. Each method has its own limits, which are named as in r²SCAN. These are outer bounds, which ignore antisites, the host's other compounds and any that the guest would form. A relaxation volume is by how much the defect would swell a free crystal, from the cell's pressure. The strain energy is roughly what that swelling would take off the solution energy, and hasn't been taken off. A route's highest saddle includes the making of any vacancy, and so is its activation energy in equilibrium, along its easiest direction. Routes and sites that aren't listed aren't compared, and may be lower.", "known_errors": "These solution energies haven't been checked against measurements. Interstitials' barriers in compounds haven't been checked against measurements. In tests, a final mesh 1.6 times as dense moved 9 solution energies by 0.03 eV on average (0.9% of their size, and 0.06 eV at most). Cells of twice the size moved 15 solution energies by 0.05 eV on average (1.4% of their size, and 0.19 eV at most). VASP in our DFT code's place moved 9 solution energies by 0.01 eV on average (0.3% of their size, and 0.03 eV at most).", "host": {"name": "NbO-type WN", "structure": "NbO type, which is rock salt with ordered vacancies on a quarter of both sites", "space_group": "Pm-3m (221)", "r²SCAN lattice constants, Å": [4.101, 4.101, 4.101], "r²SCAN bulk modulus, GPa": 371, "supercell": "96 sites, at least 11.6 Å from their images", "formation energy, eV per atom": {"r²SCAN": -0.48, "PBEsol": -0.55, "RPBE": -0.24, "optB86b-vdW": -0.54}, "r²SCAN mean Bader charges, e": {"W": 1.51, "N": -1.51}, "r²SCAN chemical potentials, in eV from the pure elements'": {"W-rich": {"W": 0.0, "N": -0.96}, "N-rich": {"W": -0.96, "N": 0.0}}}, "sites": {"on the W site": {"solution energy, eV": {"against pure W": {"r²SCAN": 2.7, "PBEsol": 2.85, "RPBE": 2.68, "optB86b-vdW": 2.77}, "W-rich": {"r²SCAN": 2.7, "PBEsol": 2.85, "RPBE": 2.68, "optB86b-vdW": 2.77}, "N-rich": {"r²SCAN": 1.74, "PBEsol": 1.76, "RPBE": 2.2, "optB86b-vdW": 1.68}}, "agreement": "r²SCAN, PBEsol, RPBE and optB86b-vdW put its value against pure W from 2.68 to 2.85 eV, a spread of 6% of r²SCAN's value.", "in r²SCAN": {"guest's nearest atoms' distances, Å": {"N": [2.09, 2.09, 2.1, 2.1]}, "guest's Bader charge, e": 0.95, "guest's Bader volume, Å³": 9.3, "guest's moment, μB": 0.0, "relaxation volume, Å³": -0.6, "those distances in the perfect crystal, Å": {"N": [2.05, 2.05, 2.05, 2.05]}, "guest's distance from the site, Å": 0.0, "largest move of a host atom, Å": 0.06, "strain energy of the fixed cell, eV": 0.0, "atoms around the guest (x y z from it, Å)": "N 2.09 0.00 0.00; N -2.09 0.00 0.00; N 0.00 0.00 2.10; N 0.00 0.00 -2.10; W -2.09 -2.00 0.00; W -2.09 2.00 0.00; W 2.09 2.00 0.00; W 2.09 -2.00 0.00; W 0.00 2.01 2.09; W 0.00 2.01 -2.09; W 0.00 -2.01 2.09; W 0.00 -2.01 -2.09"}}, "on the N site": {"solution energy, eV": {"against pure N": {"r²SCAN": 3.37, "PBEsol": 3.42, "RPBE": 2.99, "optB86b-vdW": 3.49}, "W-rich": {"r²SCAN": 2.41, "PBEsol": 2.33, "RPBE": 2.51, "optB86b-vdW": 2.4}, "N-rich": {"r²SCAN": 3.37, "PBEsol": 3.42, "RPBE": 2.99, "optB86b-vdW": 3.49}}, "agreement": "r²SCAN, PBEsol, RPBE and optB86b-vdW put its value against pure N from 2.99 to 3.49 eV, a spread of 15% of r²SCAN's value.", "in r²SCAN": {"guest's nearest atoms' distances, Å": {"N": [2.14, 2.14, 2.14, 2.14, 2.65], "W": [2.66, 2.66, 2.66, 2.66]}, "guest's Bader charge, e": 0.52, "guest's Bader volume, Å³": 10.5, "guest's moment, μB": 0.0, "relaxation volume, Å³": 6.8, "those distances in the perfect crystal, Å": {"W": [2.05, 2.05, 2.05, 2.05]}, "guest's distance from the site, Å": 1.44, "largest move of a host atom, Å": 0.16, "strain energy of the fixed cell, eV": 0.05, "atoms around the guest (x y z from it, Å)": "N 0.00 2.05 -0.61; N 2.05 0.00 -0.61; N -2.05 0.00 -0.61; N 0.00 -2.05 -0.61; N 0.00 0.00 -2.65; W 0.00 2.20 1.49; W -2.20 0.00 1.49; W 0.00 -2.21 1.49; W 2.21 0.00 1.49; W 2.09 2.09 -0.59; W -2.09 2.09 -0.59; W -2.09 -2.09 -0.59; W 2.09 -2.09 -0.59; W 0.00 2.07 -2.69; W -2.07 0.00 -2.69; W 2.07 0.00 -2.69; W 0.00 -2.07 -2.69"}}, "added, as an interstitial": {"solution energy, eV": {"r²SCAN": 1.55, "PBEsol": 1.61, "RPBE": 1.94, "optB86b-vdW": 1.64}, "agreement": "r²SCAN, PBEsol, RPBE and optB86b-vdW put it from 1.55 to 1.94 eV, a spread of 25% of r²SCAN's value.", "in r²SCAN": {"form": "The guest lies off the sites, 2.05 Å from the nearest.", "guest's nearest atoms' distances, Å": {"N": [2.08, 2.08, 2.08, 2.08, 2.08, 2.08]}, "guest's Bader charge, e": 1.22, "guest's Bader volume, Å³": 7.2, "guest's moment, μB": 0.0, "relaxation volume, Å³": 7.8, "atoms around the guest (x y z from it, Å)": "N -2.08 0.00 0.00; N 2.08 0.00 0.00; N 0.00 2.08 0.00; N 0.00 -2.08 0.00; N 0.00 0.00 -2.08; N 0.00 0.00 2.08; W 0.00 -2.05 2.10; W -2.05 0.00 -2.10; W 0.00 2.05 2.10; W 2.05 0.00 -2.10; W -2.10 2.10 0.00; W 2.10 2.10 0.00; W -2.10 -2.10 0.00; W 2.10 -2.10 0.00; W 0.00 -2.14 -2.09; W 2.14 0.00 2.09; W -2.14 0.00 2.09; W 0.00 2.14 -2.09", "strain energy of the fixed cell, eV": 0.06}}}, "compared": {"W-rich": {"lowest of these sites": {"r²SCAN": "interstitial", "PBEsol": "interstitial", "RPBE": "interstitial", "optB86b-vdW": "interstitial"}, "each route's highest saddle over the guest on its lowest site, eV": {"as an interstitial": {"r²SCAN": 5.31, "PBEsol": 5.14, "RPBE": 4.82, "optB86b-vdW": 4.95}}}, "N-rich": {"lowest of these sites": {"r²SCAN": "interstitial", "PBEsol": "interstitial", "RPBE": "interstitial", "optB86b-vdW": "interstitial"}, "each route's highest saddle over the guest on its lowest site, eV": {"as an interstitial": {"r²SCAN": 5.31, "PBEsol": 5.14, "RPBE": 4.82, "optB86b-vdW": 4.95}}}}, "run_times": ["r²SCAN relaxation of the perfect supercell, in our DFT code (96 atoms): 46 s on 16 vCPUs (AMD EPYC).", "r²SCAN single points at the full cutoff, on the fine mesh with a search for lower electronic states, and on the coarse mesh, in our DFT code, 5 runs (96 to 97 atoms): 579 to 1,258 s each on 16 vCPUs (AMD EPYC, Intel Xeon).", "single points in PBEsol, RPBE, optB86b-vdW, in our DFT code, 4 runs (96 to 97 atoms): 85 to 1,108 s each on 8 vCPUs (AMD EPYC, Intel Xeon).", "relaxations of a reference crystal or molecule in each functional, in our DFT code, 8 runs (1 to 6 atoms): 7 to 15 s each on 8 vCPUs (AMD EPYC).", "a search for single sites' forms with the learned potential PET-OMat-S 1.0, which only proposes structures, 2 runs (96 atoms): 81 to 89 s each on 4 vCPUs (AMD EPYC).", "r²SCAN relaxations of one site, in our DFT code, 2 runs (96 atoms): 69 to 71 s each on 8 vCPUs (AMD EPYC).", "a search for forms and paths with the learned potential PET-OMat-S 1.0, which only proposes structures, 2 runs (97 atoms): 819 to 854 s each on 8 vCPUs (Intel Xeon).", "a stretch of the search for the lowest path, which is many r²SCAN relaxations and elastic bands, in our DFT code, 2 runs (97 atoms): 1,493 to 1,505 s each on 16 vCPUs (AMD EPYC).", "a search for forms and paths with the learned potential PET-MAD-S 1.6, which only proposes structures (97 atoms): 1,948 s on 8 vCPUs (Intel Xeon)."]}